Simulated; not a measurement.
{"material": "P-43m Cu₃TaS₄(110) on R3c BiAlO₃(11-20)", "family": "junctions of semiconductors and insulators", "design": {"substrate": "BiAlO3", "film": "Cu3TaS4", "fit": 1}, "method": "One abrupt interface between two stoichiometric slabs in vacuum, at 0 K, with the film strained to the substrate. Indices are on the axes of each space group's standard setting. Each crystal was relaxed beforehand in r²SCAN+rVV10 in VASP. The learned potential PET-MAD ranked its faces and endings, and with D3 chose the arrangement, and but for magnetic metals and some other magnets set the film's thinning and inner displacements and each slab's far face, which DFT holds as they are. r²SCAN+rVV10 in our DFT code (PAW, 480 eV, dipole correction) relaxed up to 6 Å on each side of the interface, and the same atoms of each slab alone, for up to three pairs of endings. The values are those of the pair with the highest work of separation less the cost of its two cuts, which is the potential's less what the bare slabs gain in DFT. Band edges are those of the unstrained bulk crystals in HSE06, plus any spin–orbit shift, lined up by the atoms' potentials in each slab's middle, and followed to the interface along any field there. The spin–orbit shifts of BiAlO₃ are HSE06's own, on that build. They're how far the whole zone's edges move, against the mean potential, when the coupling is turned on. The spin–orbit shifts of Cu₃TaS₄ are from r²SCAN in VASP.", "check_against_measurements": {"summary": "The valence offsets were compared with published measurements on 103 pairs, whatever face was measured, and the conduction offsets on 40, many of them derived from measured gaps. They were 0.91 and 0.93 eV off (root mean square). Half of the valence offsets were within 0.38 eV, but 19 missed by over 1 eV, and the worst by 3.9 eV. Sorted afterwards, those with a face that is said to be made neutral by a partly filled plane, or with a warning of a field, did no better than predicting no change, and those with a gap of over 6 eV were about 1.2 eV off. The work and the dipole are unchecked. About a fifth of the library was added after this comparison: most of its magnets, ordered alloys and semimetals, every crystal of over 24 atoms, and those with Pr, Nd or a noble gas.", "properties": {"valence offset": {"bar": "missed, with a mean error in a change of 0.92 eV, against a bar of 0.35 and 1.76 for predicting no change", "least_change_taken_as_resolved": "0.95 eV"}, "conduction offset": {"bar": "missed, with a mean error in a change of 0.70 eV, against a bar of 0.35 and 1.42 for predicting no change", "least_change_taken_as_resolved": "0.95 eV"}}}, "known_limit": "Our DFT code often warns that a k-mesh, which is shifted off Γ, lacks the crystal's symmetry. For 107 bulk crystals with that warning, the HSE06 gaps were within 0.1 eV of VASP's. Its effect on the slabs is untested.", "warnings": ["Nothing tests how far the two crystals would react in time, or whether this interface could be grown. Other faces, endings or oxygen contents can give very different values."], "caution": "Some of these results are doubtful; see the notes after them.", "substrate": {"formula": "BiAlO3", "space_group": "R3c", "lattice_lengths_A": [5.351, 5.351, 13.242], "face": "(11-20)", "cells_in_the_ending": 1, "outer_planes_before_relaxing": "O₂, Bi₂Al₂O at 1.4 Å, O at 1.6 Å, O₄ at 2.7 Å (the cut goes through a plane of O₄, and leaves it partly filled, with O₂)", "on_the_relaxed_bare_face": "each element's outermost atom lies at a depth of 0.0 Å for O, 0.9 Å for Bi and 1.4 Å for Al", "hse06_gap_eV": 3.56, "r2scan_rvv10_gap_without_spin_orbit_coupling_eV": 3.33, "spin_orbit_coupling_included": true, "bare_ionisation_energy_eV": null, "bare_electron_affinity_eV": null}, "film": {"formula": "Cu3TaS4", "space_group": "P-43m", "lattice_lengths_A": [5.448, 5.448, 5.448], "face": "(110)", "cells_in_the_ending": 1, "outer_planes_before_relaxing": "CuS, CuTaS₂ at 1.9 Å (the cut goes through a plane of Cu₂S₂, and leaves it partly filled, with CuS)", "on_the_relaxed_bare_face": "each element's outermost atom lies at a depth of 0.0 Å for S, 1.7 Å for Ta and 1.9 Å for Cu", "note": "The lattice lengths are the unstrained crystal's, and the bare levels the strained film's.", "hse06_gap_eV": 2.85, "r2scan_rvv10_gap_without_spin_orbit_coupling_eV": 2.06, "spin_orbit_coupling_included": true, "bare_ionisation_energy_eV": 7.48, "bare_electron_affinity_eV": 4.63}, "fit": "1 cell of Cu₃TaS₄(110) on 1 of BiAlO₃(11-20), with [001] along [1-10-1], in 40.9 Å² and 110 atoms; the film is strained by −0.8% and −1.8% in the plane and +1.0% along its normal", "values": {"valence_offset_eV": 1.6, "conduction_offset_eV": 0.89, "work_of_separation_J_per_m2": null, "shortest_distance_across_A": 1.89, "interface_dipole_eV": null, "alignment": "staggered (type II), with the lower conduction edge in BiAlO₃ and the higher valence edge in Cu₃TaS₄"}, "standard_errors": {"work_of_separation_J_per_m2": null, "valence_offset_eV": 0.11, "conduction_offset_eV": 0.11, "interface_dipole_eV": null, "shortest_distance_across_A": 0.03}, "definitions": {"valence_offset_eV": "The film's valence edge less the substrate's.", "conduction_offset_eV": "The film's conduction edge less the substrate's.", "work_of_separation_J_per_m2": "The energy to part the interface into two relaxed slabs, with the film still strained.", "shortest_distance_across_A": "The shortest distance between an atom of the substrate and one of the film.", "interface_dipole_eV": "How far joining raises the film's levels against the substrate's, from where a common vacuum level puts them.", "standard_errors": "Rough allowances for tied endings, a field in a slab, charge in r²SCAN's bands or a semimetal's gap on the k-mesh. They aren't statistical, and leave out the method's own error."}, "search": ["BiAlO₃ ends, before relaxing and in one cell of its face, in O₂, Bi₂Al₂O at 1.4 Å, O at 1.6 Å, O₄ at 2.7 Å (the cut goes through a plane of O₄, and leaves it partly filled, with O₂)", "Cu₃TaS₄ ends, before relaxing and in one cell of its face, in CuS, CuTaS₂ at 1.9 Å (the cut goes through a plane of Cu₂S₂, and leaves it partly filled, with CuS)"], "other_endings": null, "bonding": "shortest distance across 1.89 Å (Cu–O, the film's atom first); contacts within 1.17 times their covalent radii and 0.7 Å of both atoms' shortest: Cu–O 2.4 per nm² at 1.89 Å, Ta–O 2.4 per nm² at 2.18 Å, S–Bi 2.4 per nm² at 2.71 Å", "structure": {"cell_A": [[5.388, 0.0, 0.0], [0.073, 7.593, 0.0], [0.0, 0.0, 51.84]], "symbols": "O O O Bi Bi Al Al O O O O O O Bi Bi Al Al O O O O O O Bi Bi Al Al O O O O O O Bi Bi Al Al O O O O O O Bi Bi Al Al O O O O O O Bi Bi Al Al O O O O O O Bi Bi Al Al O O O Cu S Cu Ta S S S Cu Cu S Cu Ta S S S Cu Cu S Cu Ta S S S Cu Cu S Cu Ta S S S Cu Cu S Cu Ta S S S Cu", "substrate_atoms": 70, "positions_from_the_learned_potential_A": [[4.18, 2.32, 6.63], [4.41, 5.78, 6.79], [3.05, 0.22, 7.69], [5.23, 0.1, 7.7], [5.24, 3.9, 7.53], [3.13, 5.96, 8.13], [3.12, 2.04, 8.09], [3.18, 4.07, 8.24], [4.57, 1.87, 9.17], [1.67, 6.19, 9.15], [4.43, 6.3, 9.36], [1.84, 2.04, 9.35], [0.49, 4.06, 10.36], [2.72, 3.9, 10.66], [2.72, 0.14, 10.66], [0.31, 2.13, 10.57], [0.37, 5.93, 10.57], [0.5, 0.27, 10.9], [1.93, 5.84, 11.78], [4.39, 2.37, 11.89], [1.7, 2.36, 11.98], [4.62, 5.86, 12.09], [3.15, 0.26, 13.06], [0.06, 0.04, 13.27], [0.1, 3.84, 13.27], [3.06, 5.91, 13.27], [3.02, 2.12, 13.27], [3.19, 4.06, 13.49], [4.58, 2.07, 14.46], [1.71, 6.17, 14.55], [4.41, 6.17, 14.68], [1.89, 2.07, 14.76], [0.5, 4.06, 15.74], [2.79, 3.84, 15.95], [2.76, 0.04, 15.95], [0.33, 2.12, 15.95], [0.37, 5.91, 15.95], [0.46, 0.26, 16.16], [1.92, 5.86, 17.14], [4.37, 2.37, 17.22], [1.68, 2.37, 17.35], [4.62, 5.86, 17.44], [3.15, 0.26, 18.41], [0.06, 0.04, 18.63], [0.1, 3.84, 18.63], [3.06, 5.91, 18.63], [3.02, 2.12, 18.63], [3.19, 4.06, 18.84], [4.58, 2.07, 19.83], [1.74, 6.15, 19.92], [4.42, 6.16, 20.06], [1.87, 2.07, 20.09], [0.52, 4.06, 21.09], [2.75, 3.92, 21.28], [2.77, 0.1, 21.22], [0.36, 2.17, 21.31], [0.39, 5.89, 21.35], [0.5, 0.26, 21.53], [1.97, 5.87, 22.48], [4.48, 2.13, 22.62], [1.7, 2.31, 22.67], [4.72, 5.97, 22.86], [3.11, 0.24, 23.76], [5.36, 0.3, 23.73], [5.11, 3.95, 25.07], [3.16, 5.91, 23.86], [3.08, 2.19, 23.75], [3.19, 4.06, 24.0], [3.98, 2.09, 25.31], [4.17, 5.86, 25.48], [3.14, 0.41, 44.78], [2.01, 6.21, 45.21], [0.73, 5.96, 43.29], [3.42, 5.88, 43.37], [4.68, 0.24, 43.2], [4.79, 4.06, 43.32], [2.13, 5.84, 41.46], [3.51, 3.97, 41.4], [3.34, 0.14, 41.32], [2.06, 2.1, 41.31], [0.69, 2.09, 39.42], [3.38, 2.09, 39.42], [4.72, 3.96, 39.42], [4.71, 0.22, 39.42], [2.06, 2.1, 37.52], [3.39, 0.19, 37.48], [3.43, 3.98, 37.47], [2.1, 5.9, 37.42], [0.73, 5.89, 35.53], [3.42, 5.89, 35.53], [4.69, 0.17, 35.52], [4.75, 4.01, 35.53], [2.1, 5.89, 33.63], [3.43, 3.99, 33.59], [3.39, 0.19, 33.57], [2.06, 2.1, 33.53], [0.69, 2.09, 31.64], [3.38, 2.09, 31.64], [4.72, 3.96, 31.63], [4.71, 0.22, 31.64], [2.05, 2.07, 29.75], [3.28, 0.07, 29.82], [3.49, 3.93, 29.61], [2.21, 5.77, 29.58], [0.72, 5.99, 27.99], [3.45, 6.01, 27.51], [4.66, 0.25, 28.07], [4.86, 4.07, 27.77], [1.69, 6.8, 26.11], [3.22, 0.79, 26.45]], "relaxed_positions_A": [[4.18, 2.32, 6.63], [4.41, 5.78, 6.79], [3.05, 0.22, 7.69], [5.23, 0.1, 7.7], [5.24, 3.9, 7.53], [3.13, 5.96, 8.13], [3.12, 2.04, 8.09], [3.18, 4.07, 8.24], [4.57, 1.87, 9.17], [1.67, 6.19, 9.15], [4.43, 6.3, 9.36], [1.84, 2.04, 9.35], [0.49, 4.06, 10.36], [2.72, 3.9, 10.66], [2.72, 0.14, 10.66], [0.31, 2.13, 10.57], [0.37, 5.93, 10.57], [0.5, 0.27, 10.9], [1.93, 5.84, 11.78], [4.39, 2.37, 11.89], [1.7, 2.36, 11.98], [4.62, 5.86, 12.09], [3.15, 0.26, 13.06], [0.06, 0.04, 13.27], [0.1, 3.84, 13.27], [3.06, 5.91, 13.27], [3.02, 2.12, 13.27], [3.19, 4.06, 13.49], [4.58, 2.07, 14.46], [1.71, 6.17, 14.55], [4.41, 6.17, 14.68], [1.89, 2.07, 14.76], [0.5, 4.06, 15.74], [2.79, 3.84, 15.95], [2.76, 0.04, 15.95], [0.33, 2.12, 15.95], [0.37, 5.91, 15.95], [0.46, 0.26, 16.16], [1.92, 5.86, 17.14], [4.37, 2.37, 17.22], [1.68, 2.37, 17.35], [4.62, 5.86, 17.44], [3.15, 0.26, 18.41], [0.06, 0.04, 18.63], [0.1, 3.84, 18.63], [3.06, 5.91, 18.63], [3.02, 2.12, 18.63], [3.19, 4.06, 18.84], [4.6, 2.06, 19.81], [1.73, 6.16, 19.91], [4.43, 6.17, 20.05], [1.88, 2.05, 20.1], [0.51, 4.06, 21.07], [2.73, 3.92, 21.34], [2.76, 0.1, 21.24], [0.34, 2.17, 21.31], [0.37, 5.89, 21.34], [0.5, 0.26, 21.53], [1.95, 5.86, 22.48], [4.43, 2.11, 22.58], [1.68, 2.33, 22.68], [4.69, 5.98, 22.85], [3.08, 0.23, 23.74], [5.34, 0.29, 23.74], [5.1, 3.94, 25.1], [3.14, 5.91, 23.88], [3.07, 2.19, 23.75], [3.19, 4.06, 23.96], [3.95, 2.09, 25.31], [4.13, 5.83, 25.49], [3.1, 0.38, 44.82], [1.97, 6.18, 45.25], [0.69, 5.93, 43.33], [3.38, 5.85, 43.42], [4.64, 0.21, 43.24], [4.75, 4.02, 43.36], [2.09, 5.81, 41.5], [3.47, 3.94, 41.44], [3.3, 0.11, 41.36], [2.02, 2.07, 41.35], [0.65, 2.06, 39.46], [3.34, 2.06, 39.46], [4.68, 3.93, 39.46], [4.67, 0.18, 39.46], [2.02, 2.07, 37.56], [3.35, 0.16, 37.52], [3.38, 3.95, 37.51], [2.06, 5.86, 37.47], [0.69, 5.85, 35.57], [3.38, 5.86, 35.57], [4.65, 0.14, 35.57], [4.71, 3.98, 35.57], [2.06, 5.86, 33.67], [3.39, 3.96, 33.63], [3.35, 0.16, 33.62], [2.02, 2.07, 33.57], [0.65, 2.06, 31.68], [3.34, 2.06, 31.68], [4.68, 3.93, 31.67], [4.67, 0.18, 31.68], [2.01, 2.05, 29.79], [3.28, 0.06, 29.83], [3.45, 3.9, 29.64], [2.18, 5.76, 29.61], [0.69, 5.99, 27.99], [3.41, 6.02, 27.53], [4.63, 0.26, 28.06], [4.83, 4.07, 27.79], [1.67, 6.82, 26.11], [3.16, 0.81, 26.45]], "largest_force_eV_per_A": 0.06}, "notes_on_the_results": {"warnings": ["BiAlO₃'s bare levels, and so the dipole, are those of its partly filled plane, and may be far from a real surface's. So may the line-up, where the crystals hardly bond.", "Cu₃TaS₄'s bare levels, and so the dipole, are those of its partly filled plane, and may be far from a real surface's. So may the line-up, where the crystals hardly bond.", "Alone, the slab of Cu₃TaS₄ has rearranged, moving an atom of Cu by 3.3 Å. Its bare levels are that slab's, and the work is measured against it.", "The comparison with measurements had no search of the whole zone, and took every spin–orbit shift from r²SCAN, so it doesn't test how the edges of BiAlO₃ are found here.", "Another pair of endings ties with the first, in this ranking or in the potential's alone, so its values could have come first."], "why_null": "Values of bare_ionisation_energy_eV, bare_electron_affinity_eV, work_of_separation_J_per_m2, interface_dipole_eV and other_endings that aren't known to be sound are left out."}, "run_times": ["structure search with the learned potential PET-MAD and D3 (110 atoms): 791 s on 16 vCPUs (AMD EPYC).", "r²SCAN+rVV10 potentials and edges of a bulk crystal in our DFT code, 2 runs (8 to 10 atoms): 5 to 9 s each on 16 vCPUs (AMD EPYC).", "HSE06 band edges of a bulk crystal in our DFT code, 2 runs (8 to 10 atoms): 10 to 15 s each on 16 vCPUs (AMD EPYC).", "r²SCAN+rVV10 relaxation of a slab in our DFT code, 8 runs (40 to 110 atoms): 38 to 1,108 s each on 16 vCPUs (AMD EPYC, Intel Xeon).", "r²SCAN+rVV10 single point of a slab in our DFT code, 7 runs (40 to 110 atoms): 32 to 170 s each on 16 vCPUs (AMD EPYC, Intel Xeon).", "HSE06 band edges of BiAlO₃, at listed points and over the zone, in our DFT code (10 atoms): 27 s on 16 vCPUs (AMD EPYC).", "HSE06 band edges of BiAlO₃ over the zone, without and with spin–orbit coupling, each started from r²SCAN, in our DFT code (10 atoms): 549 s on 16 vCPUs (Intel Xeon).", "HSE06 band edges of Cu₃TaS₄, at listed points and over the zone, in our DFT code (8 atoms): 20 s on 16 vCPUs (AMD EPYC)."]}